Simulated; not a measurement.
{"property": "how strain changes a point defect's energies", "host": "wurtzite GaN", "formula": "GaN", "defect": "Li on a site of Ga paired with a vacancy of N", "symbol": "Li_Ga–v_N", "method": "Plane-wave PAW DFT, in a supercell of 156 sites with one k-point away from Γ, Gaussian smearing of 0.01 eV and no symmetry, at 0 K and without vibrations, dispersion or spin–orbit coupling. Each charge starts from its own lowest site, structure and spin, which a search of many sites, rebonded shapes and random moves had found in r²SCAN and HSE06, without strain and with an older build. HSE06 relaxed the atoms to 0.005 eV/Å without strain, and to 0.01 at each strain of the series. DD-r²SCAN and r²SCAN each moved the atoms again, without strain. Each method has its own lattice and elastic constants, and its cutoff's middle is 510 eV in HSE06, 570 eV in DD-r²SCAN and 570 eV in r²SCAN. DD-r²SCAN is a dielectric-dependent global hybrid on r²SCAN, whose 18.4% of exact exchange is the inverse of r²SCAN's optical permittivity. G₀W₀ gives only the slope of the host's gap, on r²SCAN's orbitals and lattice and among 6×6×2 k-points, and warned that its gap or screening isn't converged. Each relaxed cell was searched for lower electronic states. A strained one starts from the unstrained structure and magnetic order, so another form may come lower under strain. Dipoles come from the stress less the perfect supercell's, averaged over the defect's own symmetry. Charged formation energies have Kumagai and Oba's correction, with r²SCAN's static permittivity and its slope in the strain. Their dipoles take the band edge's own slope, in place of the program's estimated offset.", "known_error": "Against measurements, and as a share of their mean size, HSE06 missed the volumes of 12 dopants in Si, Ge, GaAs and diamond by 20% on average, the pressure shifts of 16 levels in Si, Ge, GaAs and InP by 19%, and the traceless dipoles of 6 defects in Si and diamond by 26%, with every clear sign right. Most of those levels' shifts are largely the band's own. No other host was checked, and so no oxide or nitride.", "definitions": "Strain and stress are positive in tension. The conventional cell's a lies along x and its b in the plane of x and y, and tensors are listed as xx, yy, zz, yz, xz and xy. The elastic dipole is minus the formation energy's slope in the strain, with the atoms' chemical potentials fixed. The relaxation volume is that energy's slope in the pressure, where 1 Å³ is 6.24 meV/GPa. It's the crystal's change of volume at a fixed number of sites. An atom's listed neighbours are only its nearest, and may leave out bonds that are over about a tenth longer. So these volumes and the series leave out the new site that a vacancy's atom may take elsewhere, which its formation volume and enthalpy would include. A charged defect's values depend on where its electrons go, and have the Fermi level tied to the valence band's top unless they name the conduction band. Where a strain splits either edge, dipoles and slopes take its mean, while the series takes the highest valence state and the lowest conduction one. Under biaxial strain the crystal is a film on the named plane with a free face, and under uniaxial stress a bar along the named direction with free sides, both by linear elasticity. Slopes are for the printed orientation under each equivalent plane or direction. The series takes at each sign the one that lowers the energy most, as if the defect could turn. Each charge is oriented and turned by itself, so the difference of two charges' printed slopes needn't be a level's. The values hold only for the printed form and its copies under the host's symmetry. Any form on an unlike site or along an unlike bond (basal instead of along c, or the reverse) wasn't strained, though it can lie close in energy and have slopes of the other sign.", "notes": [], "host_crystal": {"space_group": "P6_3mc", "a_b_c_Å": {"HSE06": [3.185, 3.185, 5.178], "DD-r²SCAN": [3.171, 3.171, 5.157], "r²SCAN": [3.184, 3.184, 5.184]}, "volume_per_atom_Å3": {"HSE06": 11.37, "DD-r²SCAN": 11.23, "r²SCAN": 11.38}, "bulk_modulus_GPa": {"HSE06": 199, "DD-r²SCAN": 209, "r²SCAN": 196}, "elastic_constants_in_HSE06_GPa": {"C11": 368, "C12": 134, "C13": 96, "C33": 402, "C44": 101, "C66": 117}, "band_gap_eV": {"HSE06": 3.22, "DD-r²SCAN": 3.81, "r²SCAN": 2.37}, "gap_under_pressure_meV_per_GPa": {"HSE06": 38.6, "DD-r²SCAN": 37.6, "r²SCAN": 35.7, "G₀W₀": 46.2}, "dipole_to_add_per_unit_charge_for_the_conduction_band_in_HSE06_eV": [5.9, 5.9, 11.2, 0.0, 0.0, 0.0]}, "states": [{"charge": 1, "net_spin_μB": 0, "structure_in_HSE06": {"point_group_within_0.1_Å": "m", "in_words": "One Li has 3 N at 1.93 to 1.94 Å, and lies 0.34 Å from a site of Ga, which in the perfect crystal has 4 neighbours at a mean 1.95 Å. A site of N, which in the perfect crystal has 4 neighbours at a mean 1.95 Å, is empty, with 1 Li at 2.29 Å and 3 Ga at 2.35 to 2.44 Å from its middle. The host's other largest moves are Ga by 0.49 Å, Ga by 0.41 Å and Ga by 0.41 Å.", "nearest_atoms_Å": ["Li -0.94 -0.54 0.37", "N -0.64 -2.28 -0.40", "N -2.30 0.58 -0.40", "N -0.64 -0.37 2.28", "Ga 0.92 2.76 0.41", "Ga 2.86 -0.59 0.41", "Ga 0.92 0.53 -2.81"]}, "Bader_charges_and_volumes_in_HSE06": "Li +0.87 e and 3.3 Å³; the perfect host's Ga +1.69 e and 9.1 Å³; the perfect host's N -1.69 e and 13.7 Å³", "elastic_dipole_eV": {"HSE06": [11.3, 12.1, 7.8, 0.4, 0.7, -0.7], "DD-r²SCAN": [11.5, 12.3, 7.9, 0.4, 0.7, -0.7], "r²SCAN": [10.9, 11.7, 7.5, 0.4, 0.8, -0.7]}, "relaxation_volume_Å3": {"HSE06": 8.4, "DD-r²SCAN": 8.1, "r²SCAN": 8.2}, "relaxation_volume_with_the_Fermi_level_at_the_conduction_band_Å3": {"HSE06": 14.5, "DD-r²SCAN": 14.1, "r²SCAN": 13.9}, "slopes_of_the_formation_energy": {"meV_per_%_of_biaxial_strain": {"(0 0 1)": {"HSE06": -196, "DD-r²SCAN": -200, "r²SCAN": -191}}, "meV_per_%_of_strain_under_uniaxial_stress": {"[1 0 0], [1 1 0]": {"HSE06": -61, "DD-r²SCAN": -62, "r²SCAN": -59}, "[0 1 0]": {"HSE06": -77, "DD-r²SCAN": -78, "r²SCAN": -75}}}}, {"charge": -1, "net_spin_μB": 0, "structure_in_HSE06": {"point_group_within_0.1_Å": "3m", "in_words": "One Li has 3 N at 1.96 Å, and lies 0.24 Å from a site of Ga, which in the perfect crystal has 4 neighbours at a mean 1.95 Å. A site of N, which in the perfect crystal has 4 neighbours at a mean 1.95 Å, is empty, with 3 Ga at 1.87 Å and 1 Li at 2.20 Å from its middle.", "nearest_atoms_Å": ["Li 0.00 0.00 -1.10", "Ga 0.00 1.76 1.73", "Ga -1.52 -0.88 1.73", "Ga 1.52 -0.88 1.73", "N 1.66 -0.95 -1.51", "N 0.00 1.91 -1.51", "N -1.66 -0.95 -1.51"]}, "Bader_charges_and_volumes_in_HSE06": "Li +0.87 e and 3.1 Å³", "elastic_dipole_eV": {"HSE06": [-4.7, -4.7, 1.4, 0.0, 0.0, 0.0], "DD-r²SCAN": [-5.1, -5.1, 1.3, 0.0, 0.0, 0.0], "r²SCAN": [-5.3, -5.3, 0.8, 0.0, 0.0, 0.0]}, "relaxation_volume_Å3": {"HSE06": -2.1, "DD-r²SCAN": -2.3, "r²SCAN": -2.6}, "relaxation_volume_with_the_Fermi_level_at_the_conduction_band_Å3": {"HSE06": -8.3, "DD-r²SCAN": -8.3, "r²SCAN": -8.4}, "slopes_of_the_formation_energy": {"meV_per_%_of_biaxial_strain": {"(0 0 1)": {"HSE06": 101, "DD-r²SCAN": 108, "r²SCAN": 109}}, "meV_per_%_of_strain_under_uniaxial_stress": {"[1 0 0], [1 1 0], [0 1 0]": {"HSE06": 34, "DD-r²SCAN": 36, "r²SCAN": 37}}}}], "levels": [{"transition": "(+1/-1)", "notes": ["These charges' lowest forms are different centres, on unlike sites, along unlike axes or with their parts exchanged. So this level and its shifts hold only if the defect can move from one to the other."], "above_the_valence_band_eV": {"HSE06": 1.3, "DD-r²SCAN": 1.45, "r²SCAN": 0.7}, "growth_of_its_distance_from_the_valence_band_meV_per_GPa": {"HSE06": -33, "DD-r²SCAN": -32, "r²SCAN": -34}, "growth_of_its_distance_from_the_conduction_band_meV_per_GPa": {"HSE06": 71, "DD-r²SCAN": 70, "r²SCAN": 70}}], "agreement_of_the_methods": "Each of the defect's volumes and slopes has 3 methods. Of the 11 that aren't close to zero, they agree on every sign, and their range is a median 4% of the largest size. They agree on the order of the charges' volumes. With r²SCAN in a supercell of 312 sites with its own shape and k-point, the relaxation volume of the charge +1 is 8.3 Å³ against 8.2, which differs by 1% of the host's volume per atom. Its dipole's components change by up to 0.3 eV and its principal values by 0.4, of at most 12.1. With r²SCAN in a supercell of 312 sites with its own shape and k-point, the relaxation volume of the charge -1 is -2.7 Å³ against -2.6, which differs by 0% of the host's volume per atom. Its dipole's components change by up to 0.1 eV and its principal values by 0.1, of at most 5.3.", "series_in_HSE06": {"hydrostatic_pressure": {"volume_change_%": [-1.5, 0.0, 1.5], "pressure_GPa": [3.09, 0.0, -2.88], "band_gap_eV": [3.341, 3.225, 3.11], "charge_+1": {"change_in_formation_energy_meV": [150, 0, -160], "the_same_at_the_conduction_band_meV": [266, 0, -275], "mean_distance_from_Li_to_its_3_nearest_N_Å": [1.914, 1.93, 1.947], "mean_distance_from_an_empty_site_of_N_to_its_neighbours_Å": [2.333, 2.36, 2.386]}, "charge_-1": {"change_in_formation_energy_meV": [-51, 0, 30], "mean_distance_from_Li_to_its_3_nearest_N_Å": [1.937, 1.955, 1.972], "mean_distance_from_an_empty_site_of_N_to_its_neighbours_Å": [1.928, 1.953, 1.978]}, "(+1/-1)_between_different_centres_above_the_valence_band_eV": [1.2, 1.3, 1.395]}, "biaxial_strain_on_(0 0 1)": {"strain_%": [-2.0, -1.0, 0.0, 1.0, 2.0], "stress_GPa": [-9.77, -4.71, 0.0, 4.37, 8.4], "volume_change_per_unit_strain": 1.52, "band_gap_eV": [3.321, 3.282, 3.225, 3.094, 2.944], "rise_of_the_valence_top_beyond_its_mean_slope_meV": [15, 4, 0, 62, 137], "charge_+1": {"change_in_formation_energy_meV": [329, 181, 0, -152, -324], "the_same_at_the_conduction_band_meV": [425, 238, 0, -283, -605], "mean_distance_from_Li_to_its_3_nearest_N_Å": [1.9, 1.915, 1.93, 1.946, 1.963], "mean_distance_from_an_empty_site_of_N_to_its_neighbours_Å": [2.3, 2.331, 2.36, 2.389, 2.418]}, "charge_-1": {"change_in_formation_energy_meV": [-306, -127, 0, 18, -19], "mean_distance_from_Li_to_its_3_nearest_N_Å": [1.903, 1.928, 1.955, 1.984, 2.014], "mean_distance_from_an_empty_site_of_N_to_its_neighbours_Å": [1.912, 1.932, 1.953, 1.975, 1.997]}, "(+1/-1)_between_different_centres_above_the_valence_band_eV": [0.983, 1.146, 1.3, 1.385, 1.452]}, "uniaxial_stress_along_[1 0 0]_unless_another_is_named": {"strain_%": [-1.0, 0.0, 1.0], "stress_GPa": [-3.15, 0.0, 3.02], "volume_change_per_unit_strain": 0.52, "band_gap_eV": [3.206, 3.225, 3.166], "rise_of_the_valence_top_beyond_its_mean_slope_meV": [39, 0, 36], "charge_+1": {"direction": ["[1 0 0]", null, "[0 1 0]"], "change_in_formation_energy_meV": [95, 0, -50], "the_same_at_the_conduction_band_meV": [76, 0, -109], "mean_distance_from_Li_to_its_3_nearest_N_Å": [1.927, 1.93, 1.939], "mean_distance_from_an_empty_site_of_N_to_its_neighbours_Å": [2.349, 2.36, 2.37]}, "charge_-1": {"change_in_formation_energy_meV": [-80, 0, -9], "mean_distance_from_Li_to_its_3_nearest_N_Å": [1.946, 1.955, 1.965], "mean_distance_from_an_empty_site_of_N_to_its_neighbours_Å": [1.946, 1.953, 1.961]}, "(+1/-1)_between_different_centres_above_the_valence_band_eV": [1.212, 1.3, 1.32]}}, "run_times": ["HSE06 relaxation and search for lower states of the perfect supercell, in the DFT code (156 atoms): 30 s on one H200.", "HSE06 relaxation and search for lower states, in the DFT code, 2 runs (155 atoms): 1,996 to 2,063 s each on 16 vCPUs (Intel Xeon).", "HSE06 relaxations and searches for lower states under strain of the perfect supercell, in the DFT code, 4 runs (156 atoms): 46 to 88 s each on one H200.", "HSE06 relaxations and searches for lower states under strain, in the DFT code, 2 runs (155 atoms): 9,478 to 13,297 s each on 16 vCPUs (Intel Xeon).", "DD-r²SCAN relaxation and search for lower states of the perfect supercell, in the DFT code (156 atoms): 40 s on one H200.", "DD-r²SCAN relaxation and search for lower states, in the DFT code, 2 runs (155 atoms): 37 to 49 s each on one H100.", "r²SCAN relaxation and search for lower states of the perfect supercell, in the DFT code (156 atoms): 181 s on 8 vCPUs (AMD EPYC).", "r²SCAN relaxation and search for lower states, in the DFT code, 2 runs (155 atoms): 218 to 850 s each on 8 vCPUs (Intel Xeon).", "r²SCAN relaxation and search for lower states of the perfect supercell, in the DFT code (312 atoms): 165 s on 32 vCPUs (AMD EPYC).", "r²SCAN relaxation and search for lower states, in the DFT code, 2 runs (311 atoms): 224 to 395 s each on 32 vCPUs (Intel Xeon)."]}